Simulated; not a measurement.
{"property": "local vibrational modes of a defect", "host": "zinc-blende AlAs", "formula": "AlAs", "defect": "Si on a site of Al paired with Te on a site of As", "symbol": "Si_Al–Te_As", "charge": "0", "space_group_of_the_host": "F-43m", "series": ["Local modes of Si on a site of Al paired with another defect, in zinc-blende AlAs", "Local modes of Si_Al–Te_As in zinc-blende AlAs, by charge", "Local modes of Si_Al–Te_As(0) across hosts"], "method": "Every value is calculated by DFT, and not measured, in the plane-wave PAW program VASP 6.6.1, and is in the meta-GGA r²SCAN unless it's under another method's name. The cell has 64 sites, on the lattice of r²SCAN in our DFT code, with a shifted 2×2×2 k-mesh, a cutoff of 500 eV and the PAW files Al, As_GW, Si and Te_GW. Each run began with a rough one in PBEsol. The form and spin that it starts from were the lowest at this charge in HSE06, in a search of many sites, shapes and spins in our DFT code, on an earlier build, in which this charge is stable for some Fermi levels. That leaves out states whose carrier spreads into the host's bands. Such a search misses a lower form in about 4% of cases. r²SCAN relaxed that start, and moved the light atom (Si#1) by ±0.02 Å along three axes. The other force constants began as the perfect supercell's in r²SCAN, with guessed springs for new bonds. Those that a local mode needs were then calculated, by further moves along it, until at least 95% of it lay along calculated moves. That analysis is by our own code. To compare methods, r²SCAN, the screened hybrid HSE06 and the GGAs PBEsol and RPBE were each set to relax the defect in a cell of 64 sites with one k-point, and to move it there along the highest of those modes, up to three (only the highest of a degenerate set), allowing for a small change in their shape. All keep that one lattice. Each method's own would change its values. There is no dispersion term, spin–orbit coupling, temperature or zero-point expansion of the lattice.", "lab_check": "For modes of heavier atoms, r²SCAN passed a check against 45 measured lines in semiconductors, with none in an oxide. It found no mode for one. Its harmonic values of the rest were 2.0% off on average and 9% at worst, and its changes between defects in one host were 8% off, with the right sign in 269 of the 270 that were over 3%. HSE06 was about 2% off, and PBEsol and RPBE 3 to 4% too low. Over both H and heavier atoms, 45 isotope shifts were 4.6% off. Most of the measured lines were read in abstracts, reviews and tables, and no mode in a gap of the host's bands was among them.", "known_error": "No larger cell was tried in this host. In silicon, a cell of this size with this k-mesh mostly gave wavenumbers up to 3% lower than one of 216 sites, and another structure for H beside Pt or Ag. Harder PAW files at 950 eV changed 115 defects' modes by 0.5% on average and 7% at most. Moving every atom changed three defects' by at most 0.2%. A mode near a band's edge can count as local in one cell and not in another, and one can be missed if it's weakly localised, above all in a gap, or if it lies mostly on a displaced neighbour. Under 1,000 cm⁻¹ HSE06's values, which come from its forces, are now and then rough. ", "definitions": "A local mode here lies outside the perfect crystal's phonon bands (over 1% above their top, or in a gap and 2.5% clear of them), and has at least 30% of its kinetic energy on the light atoms and their neighbours. The defect's other atoms may have modes of their own, which are given apart, and only where they were calculated and lie over 2% above the bands. The point group is that of the atoms within about 3 Å of the defect, to 0.05 Å. Modes that it makes degenerate are given as one, at their mean, since the cell's shape and its k-points can split them, and can lower the point group too. Wavenumbers are harmonic unless they're called anharmonic, and are for each element's commonest isotope. Whether a mode shows in infrared absorption or Raman scattering isn't calculated. A light atom's force constants and own wavenumbers are with every other atom held, along its three principal axes, and aren't lines of a spectrum. Its quartiles are those of the wavenumbers among which its kinetic energy along that axis is shared once all atoms move. Inside the host's bands these are rough, since they rest mostly on the perfect crystal's force constants, and are no sharp lines. A small v is a vacancy.", "structure_in_r²SCAN": {"shape": "One Te lies on a 4-fold site of As, with 3 Al at 2.63 Å. One Si lies between the sites, with 3 As at 2.41 Å and 3 Al at 2.93 Å. A 4-fold site of Al is empty, 2.29 Å from the Te and 1.42 Å from the Si. Those two atoms are 3.71 Å apart.", "point_group": "C3v", "atoms_Å": {"Si#1": "0.000 0.000 0.000", "As#2": "-0.601 -0.601 2.258", "As#3": "2.258 -0.601 -0.602", "As#4": "-0.601 2.258 -0.602", "Al#5": "-1.997 -1.998 0.775", "Al#6": "-1.998 0.777 -2.000", "Al#7": "0.780 -2.000 -2.001", "Te#8": "2.143 2.142 2.142", "As#9": "-3.431 2.211 -3.433", "As#10": "2.213 -3.433 -3.434", "As#11": "-3.430 -3.432 2.209"}, "largest_force_left_eV/Å": 0.007}, "electrons_in_r²SCAN": {"net_spin_μB": 0, "least_gap_within_one_spin_at_the_k_point_eV": 1.72, "energies_of_other_net_spins_above_it_unrelaxed_with_64_sites_and_one_k_point_eV": {"2 μB": 1.56}}, "top_of_the_host's_phonon_bands_in_r²SCAN": "404 cm⁻¹, from the force constants of a perfect cell of 216 sites. Those lack the long-range field of the longest longitudinal optical waves, which may lie higher, or in a gap. Without that field a gap among the optical bands can also close, and a mode in it then isn't listed.", "local_modes": [{"r²SCAN_wavenumber_cm⁻¹": 320, "degeneracy": 2, "split_in_this_cell_into_cm⁻¹": [320, 320], "lies": "in the gap between the host's phonon bands, from 217 to 329 cm⁻¹", "shares_of_its_kinetic_energy": {"Si#1": 0.26, "Al#5": 0.11, "Al#7": 0.1, "Al#6": 0.1}, "isotopes_in_r²SCAN": [{"change": "³⁰Si in place of ²⁸Si at Si#1", "wavenumber_cm⁻¹": 317, "shift_cm⁻¹": -3.1}], "by_method_with_64_sites_and_one_k_point_cm⁻¹": {"r²SCAN": 324, "HSE06": 328, "PBEsol": 320, "RPBE": 325}, "methods'_range_as_%_of_their_mean": 2.7}, {"r²SCAN_wavenumber_cm⁻¹": 304, "degeneracy": 2, "split_in_this_cell_into_cm⁻¹": [305, 304], "lies": "in the gap between the host's phonon bands, from 217 to 329 cm⁻¹", "motion": "It's mostly a motion of other atoms, with under a tenth of its kinetic energy on Si#1.", "shares_of_its_kinetic_energy": {"Al#6": 0.19, "Al#5": 0.17, "Al#7": 0.16, "As#9": 0.06, "As#11": 0.05, "As#10": 0.05, "Si#1": 0.04}, "isotopes_in_r²SCAN": [{"change": "³⁰Si in place of ²⁸Si at Si#1", "wavenumber_cm⁻¹": 304, "shift_cm⁻¹": -0.6}], "by_method_with_64_sites_and_one_k_point_cm⁻¹": {"r²SCAN": 300, "HSE06": 306, "PBEsol": 304, "RPBE": 308}, "methods'_range_as_%_of_their_mean": 2.7}, {"r²SCAN_wavenumber_cm⁻¹": 245, "degeneracy": 1, "lies": "in the gap between the host's phonon bands, from 217 to 329 cm⁻¹", "shares_of_its_kinetic_energy": {"Si#1": 0.59, "As#2": 0.07, "As#4": 0.07, "As#3": 0.07}, "moves_for_a_longest_of_1": {"Si#1": "0.58 0.58 0.58", "As#2": "0.03 0.03 -0.21", "As#3": "-0.21 0.03 0.03", "As#4": "0.03 -0.21 0.03", "Al#5": "0.02 0.02 -0.16", "Al#6": "0.02 -0.16 0.02", "Al#7": "-0.16 0.02 0.02", "As#9": "-0.07 0.03 -0.07", "As#10": "0.03 -0.07 -0.07", "As#11": "-0.07 -0.07 0.04"}, "changes_of_bonds_with_those_moves": {"Si#1–As#2": -0.46, "Si#1–As#3": -0.46, "Si#1–As#4": -0.46, "Si#1–Al#5": 0.56, "Si#1–Al#6": 0.56, "Si#1–Al#7": 0.57}, "direction_of_Si#1's_move": "0° from a ⟨111⟩ direction", "isotopes_in_r²SCAN": [{"change": "³⁰Si in place of ²⁸Si at Si#1", "wavenumber_cm⁻¹": 240, "shift_cm⁻¹": -4.8}], "by_method_with_64_sites_and_one_k_point_cm⁻¹": {"r²SCAN": 250, "HSE06": 248, "PBEsol": 238, "RPBE": 245}, "methods'_range_as_%_of_their_mean": 5.0}], "light_atoms_in_r²SCAN": [{"atom": "Si#1", "neighbours_Å": {"As#2": 2.413, "As#3": 2.413, "As#4": 2.413, "Al#5": 2.929, "Al#6": 2.932, "Al#7": 2.935}, "principal_axes": [{"axis": "0.38 0.44 -0.82", "force_constant_eV/Å²": 10.6, "own_wavenumber_cm⁻¹": 321, "quartiles_cm⁻¹": [320, 330, 370]}, {"axis": "0.72 -0.69 -0.03", "force_constant_eV/Å²": 10.6, "own_wavenumber_cm⁻¹": 321, "quartiles_cm⁻¹": [320, 330, 370]}, {"axis": "-0.58 -0.58 -0.58", "force_constant_eV/Å²": 5.58, "own_wavenumber_cm⁻¹": 233, "quartiles_cm⁻¹": [210, 240, 240]}]}], "bonds_by_method_with_64_sites_and_one_k_point_Å": {"mean from Si#1 to As#2, As#3 and As#4": {"r²SCAN": 2.408, "HSE06": 2.405, "PBEsol": 2.411, "RPBE": 2.416}}, "host_crystal": {"primitive_cell_Å": ["2.8394 -2.8394 0.0000", "-2.8394 0.0000 -2.8393", "2.8394 2.8394 0.0000"], "supercell_matrices": {"64 sites": [[-2, -4, -2], [-2, 0, 2], [-2, 0, -2]]}}, "run_times": ["r²SCAN relaxation, force constants and local modes, in VASP, in the small cell, on a 2×2×2 k-mesh (64 atoms): 2,485 s on 32 vCPUs (AMD EPYC).", "r²SCAN relaxation and displacements, in VASP, in the small cell (64 atoms): 704 s on 16 vCPUs (AMD EPYC).", "HSE06 relaxation and displacements, in VASP, in the small cell (64 atoms): 702 s on 32 vCPUs (AMD EPYC).", "PBEsol relaxation and displacements, in VASP, in the small cell (64 atoms): 156 s on 16 vCPUs (AMD EPYC).", "RPBE relaxation and displacements, in VASP, in the small cell (64 atoms): 439 s on 16 vCPUs (AMD EPYC).", "r²SCAN single point at another spin, in VASP, in the small cell (64 atoms): 102 s on 16 vCPUs (AMD EPYC)."]}